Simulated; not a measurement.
{"formula": "LiBa3US6", "space_group": "R-3c", "property": "orbital make-up of the electronic states", "method": {"name": "r²SCAN+rVV10, with Löwdin's projections of the states", "program": "our DFT code", "known_error": "In our tests on 61 crystals, our DFT code and VASP agreed within 0.05 eV on a centre and 1 point on a share nine times in ten, but another choice of orbitals often changes a share by 10 to 60% of itself, and typically moves a centre by 0.1 eV, or by 0.3 for an early metal's d and 0.7 for a metal's p."}, "notes": ["Our DFT code projects the states on free atoms' orbitals, made orthogonal by Löwdin's method, and our own script averages over energy, so counts and shares are approximate.", "A shell's centre is the mean energy of the middle 80% of its filled states, over all its element's atoms, and its marks are the means around their 10% and 90% points. Its count includes its share of the bonds, so a formally empty shell has one too.", "Energies are from the valence-band top, and states are counted down to −12 eV, or −17 for Ba 5p, U 6d and S 3p. A shell may have gaps between its marks, so its centre is a mean and needn't be a level. Weight in a distant band can pull a mark far out, and the centre too.", "In reality the 5f states of U are much changed by spin–orbit coupling and by correlation, which are left out, so their figures are only a rough guide.", "The shares of the highest filled and the lowest empty state are means over any states that are degenerate with them. Those within 0.3 eV can differ, since a flatter band nearby can outweigh that state.", "The rest of the states lies in shells that aren't named, such as most elements' outer s, or in no orbital, as between the atoms. Most metals' empty p shells aren't projected on, so their neighbours' counts and shares take in part of that weight.", "The empty d shell of Ba is projected on for the shares, and not for the counts.", "The d shells of Ba and U are wide enough to take in part of the neighbours' states, so their weight in the filled states can be too high.", "These states are calculated without spin–orbit coupling, which would split Ba 5p.", "The remaining notes are on the crystal's structure and ground state.", "A partly filled 5f shell has several states in r²SCAN, and a calculation can end in one that is up to 0.1 eV per atom above the lowest, with another gap and another ranking of the magnetic orders.", "The ground state's moments on uranium are the spins alone, without the orbital moments that spin–orbit coupling brings. The real moments on uranium, and their order, may be quite different, or they may vanish.", "r²SCAN puts the filled 5f levels of uranium too high and the empty ones too low, so the real gap may be much wider than r²SCAN's.", "With spin–orbit coupling a gap in r²SCAN+rVV10 is usually too narrow, so it needn't be nearer the real one than the gap without.", "r²SCAN+rVV10 can choose the wrong magnetic order, or give one to a crystal that really has none."], "values": {"filled_shells": {"Ba 5p": {"electrons_per_atom": 6.0, "centre_eV": -12.34, "lower_mark_eV": -13.0, "upper_mark_eV": -11.1}, "U 6d": {"electrons_per_atom": 2.9, "centre_eV": null, "lower_mark_eV": null, "upper_mark_eV": -2.2}, "U 5f": {"electrons_per_atom": 2.9, "centre_eV": -0.96, "lower_mark_eV": -2.1, "upper_mark_eV": 0.0}, "S 3p": {"electrons_per_atom": 5.0, "centre_eV": -1.92, "lower_mark_eV": -3.1, "upper_mark_eV": -0.9}}, "shares_within_0.3_eV_of_the_valence_band_top_percent": {"U 5f": 99}, "shares_within_0.3_eV_of_the_conduction_band_bottom_percent": {"U 5f": 68, "S 3p": 20, "Ba 5d": 7, "U 6d": 1, "the rest": 5}, "shares_of_the_highest_filled_state_percent": {"U 5f": 98, "S 3p": 1}, "shares_of_the_lowest_empty_state_percent": {"U 5f": 69, "S 3p": 14, "Ba 5d": 12, "the rest": 4}}, "structure": {"cell": {"a": 12.207, "c": 13.884}, "sites": [["Li", "6a", 0, 0, 0.25], ["Ba", "18e", 0.3741, 0, 0.25], ["U", "6b", 0, 0, 0], ["S", "36f", 0.0261, 0.1835, 0.3884]], "relaxed_in": "r²SCAN+rVV10", "starting_structure": "a guess, made by putting other elements into another crystal's structure, and relaxing or resizing it with learned potentials"}, "ground_state": {"method": "r²SCAN+rVV10", "program": "our DFT code", "energy_above_hull_meV_per_atom": 0, "magnetic_order": "antiferromagnetic"}, "notes_on_the_results": {"notes": ["Part of U 6d lies far down, among the s bands, which pull its lower mark down to −12.1 eV, and can pull its centre too, which comes out at −4.68 eV, so neither is given as a value.", "The highest energy at which Ba 5p holds most of the states is −11.97 eV, with no empty range between that and the next filled states."]}, "run_times": {"this_property": ["Our DFT code, r²SCAN+rVV10 single point with density of states, 2 runs (22 atoms, 3×3×3 k-mesh, 7×7×7 k-mesh for the density of states, spin-polarised): 58 s to 2.3 min each on 16 vCPUs.", "Of these, the runs added for the analysis of the shells (methods run: r²SCAN+rVV10) used 37 vCPU-minutes.", "Of these, the runs added for the analysis of the band edges (methods run: r²SCAN+rVV10) used 15 vCPU-minutes.", "A calculation may also rest on runs that weren't added for it."]}}